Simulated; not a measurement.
{"formula": "Hf6IrSe2", "space_group": "P-62m", "property": "Bader charges", "method": {"name": "r²SCAN, with Bader's analysis of the density", "program": "our DFT code", "known_error": "In our tests on over 100 crystals, our DFT code's and VASP's mean charges of an element differed by 0.01 e in the median, and by about 0.3 e at most, in perchlorates, where our DFT code's match a calculation with all the electrons."}, "notes": ["Sites are numbered by element in the order of the structure's list, and are given only where an element's atoms differ by 0.05 e or more.", "A Bader charge is not an oxidation state: in a salt it's usually smaller, and in an alloy it also counts how the atoms share the space.", "Our own script averages the atoms' charges, and gives any maximum of the density on a bond between two like atoms of a non-metal or metalloid to those atoms.", "Electrons between the atoms, as in an electride, count as an atom's unless the density has a maximum there.", "The values leave out spin–orbit coupling."], "structure": {"cell": {"a": 7.516, "c": 3.559}, "sites": [["Hf", "3f", 0.4109, 0, 0], ["Hf", "3g", 0.7434, 0, 0.5], ["Ir", "1a", 0, 0, 0], ["Se", "2d", "1/3", "2/3", 0.5]], "relaxed_in": "r²SCAN", "starting_structure": "a guess, made by putting other elements into a known structure and scaling its cell"}, "values": {"mean_charges_e": {"Hf": 0.98, "Ir": -2.6, "Se": -1.65}, "charges_of_unlike_sites_e": {"Hf1": 0.88, "Hf2": 1.08}, "mean_basin_volumes_Å3": {"Hf": 16.9, "Ir": 25.4, "Se": 23.5}}, "ground_state": {"method": "r²SCAN", "program": "our DFT code", "energy_above_hull_meV_per_atom": 140, "magnetic_order": "none"}, "run_times": {"this_property": ["Our DFT code, r²SCAN single point with Bader charges (9 atoms, 686 k-points): 1.8 min on 4 vCPUs (Intel Xeon)."]}}